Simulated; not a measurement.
{"material": "Al6Re", "structure_type": "space group Cmcm", "space_group": "Cmcm (63)", "method": "Plane-wave PAW DFT, on a perfect, fully ordered crystal. r²SCAN, PBEsol and RPBE each relaxed it at 0 K within its space group, and searched its primitive cell for a lower electronic or magnetic state. Each keeps its own lattice. The main method is r²SCAN, whose lattice and moments any further method takes, with no such search. Spin–orbit coupling is left out unless it's named. The values are thermal means at 295 K over the interpolated bands' Fermi surface, of both spins. ρλ is the resistivity times the mean free path if every state has the same path, and at equal specularity and reflection a lower one usually means that walls and grain boundaries cost less. Its mean is that of the mean conductivity. The ballistic conductance is per area of the named plane. Sheets are counted in the double-zone scheme where the space group sticks bands together. A separate HSE06 run did search for a lower state, and the doubts give its result. These values have no lab check of their own.", "conventional_cell_by_method": {"r²SCAN": {"a_A": 7.59, "b_A": 6.573, "c_A": 8.9986}, "PBEsol": {"a_A": 7.5871, "b_A": 6.5779, "c_A": 8.998}, "RPBE": {"a_A": 7.6765, "b_A": 6.6604, "c_A": 9.1184}}, "primitive_cell_in_r²SCAN": {"vectors_A": [[3.795, -3.2865, 0.0], [3.795, 3.2865, 0.0], [0.0, 0.0, 8.9986]], "fractional_sites": [["Al", 0.3245, 0.3245, 0.0], ["Al", 0.6755, 0.6755, 0.5], ["Al", 0.6755, 0.6755, 0.0], ["Al", 0.3245, 0.3245, 0.5], ["Al", 0.8677, 0.1323, 0.6005], ["Al", 0.1323, 0.8677, 0.1005], ["Al", 0.8677, 0.1323, 0.8995], ["Al", 0.1323, 0.8677, 0.3995], ["Al", 0.9728, 0.3888, 0.25], ["Al", 0.0272, 0.6112, 0.75], ["Al", 0.6112, 0.0272, 0.25], ["Al", 0.3888, 0.9728, 0.75], ["Re", 0.4573, 0.5427, 0.25], ["Re", 0.5427, 0.4573, 0.75]]}, "by_method": {"r²SCAN": {"rho_lambda_1e-16_ohm_m2": {"along a": 50.3, "along b": 25.7, "along c": 21.8, "mean": 28.7}, "ballistic_conductance_1e15_S_m2": {"(001)": 0.319, "(100)": 0.19, "(010)": 0.288, "(110)": 0.242, "(101)": 0.244, "(011)": 0.286, "(111)": 0.258, "mean over all planes": 0.262}, "area_of_both_spins_per_A2": 10.7, "mean_speed_1e5_m_s": 6.07, "states_per_eV_and_atom": 0.198}, "PBEsol": {"rho_lambda_1e-16_ohm_m2": {"along a": 52.5, "along b": 25.8, "along c": 21.8, "mean": 28.9}, "ballistic_conductance_1e15_S_m2": {"(001)": 0.317, "(100)": 0.184, "(010)": 0.287, "(110)": 0.241, "(101)": 0.242, "(011)": 0.283, "(111)": 0.255, "mean over all planes": 0.259}, "area_of_both_spins_per_A2": 10.6, "mean_speed_1e5_m_s": 5.68, "states_per_eV_and_atom": 0.212}, "RPBE": {"rho_lambda_1e-16_ohm_m2": {"along a": 55.8, "along b": 26.5, "along c": 22.4, "mean": 29.9}, "ballistic_conductance_1e15_S_m2": {"(001)": 0.309, "(100)": 0.175, "(010)": 0.279, "(110)": 0.233, "(101)": 0.233, "(011)": 0.275, "(111)": 0.247, "mean over all planes": 0.251}, "area_of_both_spins_per_A2": 10.2, "mean_speed_1e5_m_s": 5.59, "states_per_eV_and_atom": 0.217}, "r²SCAN with spin–orbit coupling": {"rho_lambda_1e-16_ohm_m2": {"along a": 47.9, "along b": 27.0, "along c": 22.3, "mean": 29.2}, "ballistic_conductance_1e15_S_m2": {"(001)": 0.308, "(100)": 0.192, "(010)": 0.275, "(110)": 0.235, "(101)": 0.243, "(011)": 0.279, "(111)": 0.254, "mean over all planes": 0.257}, "area_of_both_spins_per_A2": 10.5, "mean_speed_1e5_m_s": 5.87, "states_per_eV_and_atom": 0.202}, "LAK": {"rho_lambda_1e-16_ohm_m2": {"along a": 50.4, "along b": 26.5, "along c": 21.7, "mean": 28.9}, "ballistic_conductance_1e15_S_m2": {"(001)": 0.318, "(100)": 0.189, "(010)": 0.281, "(110)": 0.237, "(101)": 0.243, "(011)": 0.283, "(111)": 0.256, "mean over all planes": 0.259}, "area_of_both_spins_per_A2": 10.6, "mean_speed_1e5_m_s": 6.22, "states_per_eV_and_atom": 0.19}, "TASK": {"rho_lambda_1e-16_ohm_m2": {"along a": 52.6, "along b": 26.6, "along c": 21.7, "mean": 29.2}, "ballistic_conductance_1e15_S_m2": {"(001)": 0.316, "(100)": 0.185, "(010)": 0.281, "(110)": 0.234, "(101)": 0.238, "(011)": 0.281, "(111)": 0.253, "mean over all planes": 0.257}, "area_of_both_spins_per_A2": 10.5, "mean_speed_1e5_m_s": 6.63, "states_per_eV_and_atom": 0.177}, "HSE06": {"rho_lambda_1e-16_ohm_m2": {"along a": 56.2, "along b": 27.5, "along c": 21.6, "mean": 29.9}, "ballistic_conductance_1e15_S_m2": {"(001)": 0.315, "(100)": 0.175, "(010)": 0.273, "(110)": 0.227, "(101)": 0.236, "(011)": 0.274, "(111)": 0.246, "mean over all planes": 0.251}, "area_of_both_spins_per_A2": 10.2, "mean_speed_1e5_m_s": 6.79, "states_per_eV_and_atom": 0.167}}, "mean_rho_lambda": {"range_across_methods_as_percent_of_their_mean": 4.2, "over_copper's_in_the_same_functional": {"r²SCAN": 4.36, "PBEsol": 4.44, "RPBE": 4.32, "r²SCAN with spin–orbit coupling": 4.44, "LAK": 4.39, "TASK": 4.45, "HSE06": 4.54}}, "sheets_in_r²SCAN_at_0_K_with_at_least_1_percent_of_the_area": [{"copies": 1, "form": "open", "percent_of_the_area": 99.0, "mean_speed_1e5_m_s": 6.07}, {"copies": 2, "form": "closed, around holes", "percent_of_the_area": 1.1, "mean_speed_1e5_m_s": 4.42}], "percent_of_the_projected_states_within_0.1_eV_of_the_Fermi_level_in_r²SCAN": {"Al s": 14, "Al p": 55, "Al d": 4, "Re s": 1, "Re p": 1, "Re d": 25}, "notes_on_the_results": {"doubts": ["In HSE06 the program warned of a possible lower state, with a gap or unpaired spins, though true metals can get that warning too. A search of the primitive cell found none."]}, "run_times": ["r²SCAN relaxation of the crystal, with a search for lower electronic states, in the DFT code (14 atoms): 93 s on 32 vCPUs (AMD EPYC).", "PBEsol relaxation of the crystal, with a search for lower electronic states, in the DFT code (14 atoms): 56 s on 32 vCPUs (AMD EPYC).", "RPBE relaxation of the crystal, with a search for lower electronic states, in the DFT code (14 atoms): 51 s on 32 vCPUs (AMD EPYC).", "r²SCAN Fermi surface, in the DFT code (14 atoms): 20 s on 16 vCPUs (AMD EPYC).", "PBEsol Fermi surface, in the DFT code (14 atoms): 13 s on 16 vCPUs (AMD EPYC).", "RPBE Fermi surface, in the DFT code (14 atoms): 17 s on 16 vCPUs (AMD EPYC).", "r²SCAN with spin–orbit coupling Fermi surface, in the DFT code (14 atoms): 50 s on 16 vCPUs (AMD EPYC).", "LAK Fermi surface, in the DFT code (14 atoms): 28 s on 16 vCPUs (AMD EPYC).", "TASK Fermi surface, in the DFT code (14 atoms): 15 s on 16 vCPUs (AMD EPYC).", "HSE06 Fermi surface, in the DFT code (14 atoms): 35 s on 16 vCPUs (AMD EPYC).", "HSE06 Fermi surface after a search for lower electronic states, in the DFT code (14 atoms): 148 s on 16 vCPUs (AMD EPYC)."]}